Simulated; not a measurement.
{"series": "Adsorption of H2O2 on fluorinated crystalline oxides", "what_changes": "the oxide", "about": "These values are gathered from the members' own records, and the series may have further members that aren't given here. A pair of members is compared in the methods that have both. The methods disagree on it if two put it in opposite orders, each by more than any stated margin, and it's otherwise too close to tell if one is within that margin. Signs are counted likewise. A percentage is null where the mean size is within the margin. Agreement between methods doesn't show that they're right.", "quantities": [{"quantity": "adsorption energy, in eV", "methods_and_checks": ["Plane-wave PAW DFT, with one adsorbate in a periodic slab's cell. A learned potential proposed the poses, r²SCAN+rVV10 relaxed the best, and the other functionals took its lowest structure, which they relaxed again on metals and left as it was elsewhere, so another form may be lower in them. Each value is for the lowest structure found in which the adsorbate stays whole, counted from the clean slab and the free adsorbate, and is negative for binding. A member that reacted in every start, or in effect in its lowest structure, is missing. Reactions weren't searched for and no barrier was calculated, so a member with no remark on a lower product may be only metastable too. Members can also differ in their cell, as each one's coverage shows, and unlike surfaces in their slab's thickness and in how fully they're ended."], "members": [{"member": "fluorinated α-Al₂O₃(0001), with 15.3 bridging F per nm²", "note": "0.7 per nm²; hydrogen-bonded; its class is unchecked against measurements", "r²SCAN+rVV10": -0.23, "rev-vdW-DF2": -0.17, "RPBE-D3": -0.17, "HSE06-D3": -0.19, "ωB97M-V": -0.22}, {"member": "α-cristobalite SiO₂(101) with 4.9 F per nm²", "note": "0.6 per nm²; no bond to the surface; its class is unchecked against measurements", "r²SCAN+rVV10": -0.42, "rev-vdW-DF2": -0.32, "RPBE-D3": -0.26, "HSE06-D3": -0.31, "ωB97M-V": -0.39}, {"member": "fluorinated anatase TiO₂(101), with 5.2 terminal F and 5.2 bridging F per nm²", "note": "0.9 per nm²; O bonded to the surface's Ti at 2.28 Å, hydrogen-bonded; its class is unchecked against measurements", "r²SCAN+rVV10": -0.44, "rev-vdW-DF2": -0.29, "RPBE-D3": -0.15, "HSE06-D3": -0.23, "ωB97M-V": -0.33}, {"member": "fluorinated wurtzite ZnO(10-10), with 11.9 F per nm²", "note": "0.7 per nm²; O bonded to the surface's Zn at 2.15 Å, hydrogen-bonded; counted from a metastable form of the clean slab; its class is unchecked against measurements", "r²SCAN+rVV10": -1.18, "rev-vdW-DF2": -0.89, "RPBE-D3": -0.79, "HSE06-D3": -0.87, "ωB97M-V": -1.02}, {"member": "fluorinated β-Ga₂O₃(010), with 2.9 terminal F and 8.7 bridging F per nm²", "note": "0.7 per nm²; O bonded to the surface's Ga at 1.93 Å, hydrogen-bonded, with 1 Ga–F bond of the slab opened; counted from a metastable form of the clean slab; its class is unchecked against measurements", "r²SCAN+rVV10": -1.61, "rev-vdW-DF2": -1.37, "RPBE-D3": -1.08, "HSE06-D3": -1.41, "ωB97M-V": -1.46}, {"member": "fluorinated bixbyite Y₂O₃(111), with 3.1 bridging F per nm²", "note": "0.5 per nm²; O bonded to the surface's Y at 2.43 Å, hydrogen-bonded; the search also met a lower product of a reaction, at -2.30 eV in r²SCAN+rVV10; its class is unchecked against measurements", "r²SCAN+rVV10": -1.36, "rev-vdW-DF2": -1.24, "RPBE-D3": -1.13, "HSE06-D3": -1.35, "ωB97M-V": -1.29}, {"member": "fluorinated monoclinic ZrO₂(-111), with 18.0 F per nm²", "note": "0.8 per nm²; O bonded to the surface's Zr at 2.36 Å, hydrogen-bonded, with 1 Zr–F bond of the slab opened; counted from a metastable form of the clean slab; its class is unchecked against measurements", "r²SCAN+rVV10": -1.08, "rev-vdW-DF2": -0.9, "RPBE-D3": -0.62, "HSE06-D3": -0.98, "ωB97M-V": -1.04}, {"member": "fluorinated bixbyite In₂O₃(111), with 3.4 bridging F per nm²", "note": "0.6 per nm²; O bonded to the surface's In at 2.26 Å, hydrogen-bonded; its class is unchecked against measurements", "r²SCAN+rVV10": -1.37, "rev-vdW-DF2": -1.16, "RPBE-D3": -0.97, "HSE06-D3": -1.27, "ωB97M-V": -1.27}, {"member": "fluorinated rutile SnO₂(110), with 4.7 terminal F and 4.7 bridging F per nm²", "note": "0.8 per nm²; hydrogen-bonded; its class is unchecked against measurements; its own record has a doubt", "r²SCAN+rVV10": -0.66, "rev-vdW-DF2": -0.66, "RPBE-D3": -0.52, "HSE06-D3": -0.44}, {"member": "fluorinated monoclinic HfO₂(-111), with 18.3 F per nm²", "note": "0.8 per nm²; O bonded to the surface's Hf at 2.33 Å, hydrogen-bonded, with 1 Hf–F bond of the slab opened; counted from a metastable form of the clean slab; its class is unchecked against measurements", "r²SCAN+rVV10": -1.12, "rev-vdW-DF2": -0.88, "RPBE-D3": -0.59, "HSE06-D3": -0.98, "ωB97M-V": -1.05}], "agreement": {"margin": 0.05, "all methods": {"on_each_member's_sign": {"agree": 10, "disagree": 0}, "on_each_pair's_order": {"agree": 38, "disagree": 2, "too_close_to_tell": 5}}, "rev-vdW-DF2 against r²SCAN+rVV10": {"on_each_member's_sign": {"agree": 10, "disagree": 0}, "on_each_pair's_order": {"agree": 40, "disagree": 0, "too_close_to_tell": 5}, "mean_difference": 0.159, "mean_absolute_difference_as_percent_of_the_mean_size": 16.8, "mean_absolute_difference_in_changes_between_members_as_percent_of_their_mean_size": 19.3}, "RPBE-D3 against r²SCAN+rVV10": {"on_each_member's_sign": {"agree": 10, "disagree": 0}, "on_each_pair's_order": {"agree": 40, "disagree": 0, "too_close_to_tell": 5}, "mean_difference": 0.319, "mean_absolute_difference_as_percent_of_the_mean_size": 33.7, "mean_absolute_difference_in_changes_between_members_as_percent_of_their_mean_size": 35.9}, "HSE06-D3 against r²SCAN+rVV10": {"on_each_member's_sign": {"agree": 10, "disagree": 0}, "on_each_pair's_order": {"agree": 39, "disagree": 2, "too_close_to_tell": 4}, "mean_difference": 0.144, "mean_absolute_difference_as_percent_of_the_mean_size": 15.2, "mean_absolute_difference_in_changes_between_members_as_percent_of_their_mean_size": 19.2}, "ωB97M-V against r²SCAN+rVV10": {"on_each_member's_sign": {"agree": 9, "disagree": 0}, "on_each_pair's_order": {"agree": 31, "disagree": 0, "too_close_to_tell": 5}, "mean_difference": 0.0822, "mean_absolute_difference_as_percent_of_the_mean_size": 8.4, "mean_absolute_difference_in_changes_between_members_as_percent_of_their_mean_size": 11.0}}}]}